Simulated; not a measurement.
{"formula": "Ba4LuIr3O12", "space_group": "R-3m", "property": "magnetic ground state among collinear orders", "method": {"name": "r²SCAN", "program": "The DFT code, and the DFT code for spin–orbit coupling, in r²SCAN's locally collinear form", "known_error": "On oxides and halides that come out as metals without a U in our tests, it told rightly whether a magnet has a net moment or is an antiferromagnet in 25 of 44, and gave moments to 32 of 38 that have no magnetic order. Its competing phases and elements may have used any of our builds. Put on one zero, their energies agreed within 0.13 meV per atom in nine of ten, but about one magnetic run in fifty ended in another state."}, "notes": ["The moments are spins alone, and a site's is that within a sphere whose radius is about 0.4 of its atom's shortest bond. That holds only a third to three quarters of a 4d or 5d ion's spin.", "A label such as Ir2 counts that element's sites, in the structure's order.", "The values with spin–orbit coupling rest on a further run, with no atom moved and the spins started along c. All the others leave it out.", "Without a U, r²SCAN can turn an insulating oxide or halide with moments into a metal.", "The magnetic orders were compared without spin–orbit coupling, which is strong on Ir, and can change which is lowest.", "r²SCAN can give a metal moments that are too large, or that the real one lacks, and can choose the wrong order."], "caution": "Some of these results are doubtful; see the notes after them.", "structure": {"cell": {"a": 5.854, "c": 29.118}, "sites": [["Ba", "6c", 0, 0, 0.1283], ["Ba", "6c", 0, 0, 0.2871], ["Lu", "3a", 0, 0, 0], ["Ir", "3b", 0, 0, 0.5], ["Ir", "6c", 0, 0, 0.4134], ["O", "18h", 0.1575, 0.8425, 0.4573], ["O", "18h", 0.1589, 0.8411, 0.6242]], "relaxed_in": "r²SCAN", "starting_structure": "a guess, made by putting other elements into another crystal's structure, and relaxing or resizing it with learned potentials"}, "values": {"magnetic_order": "antiferromagnetic", "kind_of_order_is_decided_in_this_method": true, "net_moment_μB_per_formula_unit": 0.0, "site_moments_μB": {"Ir2": [0.45, -0.45], "O2": [0.09, -0.09], "O1": [0.05, -0.05]}, "with_spin_orbit": {"sizes_of_spin_moments_μB": {"Ir": {"from": 0.0, "to": 0.45}}}, "without_it_on_the_same_k_points": {"sizes_of_spin_moments_μB": {"Ir": {"from": 0.0, "to": 0.45}}}, "list_of_orders": [{"order": "the ground state's order (spins opposed in all of the Ir2–Ir2 pairs at 5.03 Å and none at 5.76 Å)", "energy_meV_per_magnetic_atom": -9.1}, {"order": "parallel spins", "energy_meV_per_magnetic_atom": 0}, {"order": "spins opposed in all of the Ir2–Ir2 pairs at 5.03 Å and all at 5.76 Å", "energy_meV_per_magnetic_atom": 1.4}, {"order": "spins opposed in half of the Ir2–Ir2 pairs at 5.03 Å and 1/3 at 5.76 Å (0.3 μB on Ir)", "energy_meV_per_magnetic_atom": 5.0}]}, "ground_state": {"method": "r²SCAN", "program": "The DFT code, and the DFT code for spin–orbit coupling, in r²SCAN's locally collinear form", "energy_above_hull_meV_per_atom": 0}, "notes_on_the_results": {"notes": ["By their coarse meshes of k-points, the list's energies can be several meV off.", "The crystal's relaxation began in space group C2/m with 20 atoms in the primitive cell, and ended within 0.03 Å of the higher symmetry of space group R-3m.", "Spins are opposed in all of the Ir2–Ir2 pairs at 5.04 Å and in none at 5.76 Å. The spins form (001) layers 4.7 to 5.0 Å apart, two up and two down.", "This is the lowest state found from 11 collinear starts. The list's distances and energies, per magnetic atom, are from rougher runs with fewer k-points, on the structure relaxed from parallel spins. With the two compared states relaxed and with the full k-points, this state lies 9.1 meV per magnetic atom below parallel spins. The list leaves out further states, from +8.7 up. The atoms that count as magnetic here are 2/3 of the Ir.", "The ground state's Fermi level lies about 0.4 eV below a gap of about 0.3 eV, with 4 holes between them for every 40 atoms.", "With spin–orbit coupling, Ir's spin density can point many ways within each atom, and r²SCAN has no unique form for that. The run with it takes the locally collinear form, which follows the spin's direction at each point. The gap and Ir's spin can depend strongly on that choice, and on the code. The projected form, which is the DFT code's default and takes only the spin along one axis, tends to give narrower gaps, and the multicollinear form wider ones. None is known to be the most accurate.", "The integral of the spin density's size, whatever its direction, is 2.38 μB per formula unit with the coupling and 2.42 without it."]}}